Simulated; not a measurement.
{"property": "nucleation of a metal on a surface: a small cluster, flat against heaped", "metal": "Pt", "atoms": 4, "substrate": "monolayer MoTe₂", "series": ["Pt clusters on monolayer MoTe₂, by the number of atoms", "Clusters of 4 atoms on monolayer MoTe₂, by the metal", "Clusters of 4 Pt atoms, by the substrate"], "slab": "It's one free-standing layer. Its cell has 48 atoms.", "method": "Plane-wave PAW DFT, with a dipole correction, a 2×2 k-mesh and 0.03 eV of Gaussian smearing, from which the energies are extrapolated to none. r²SCAN+rVV10 (cutoff 570 eV) chose the structures. PBEsol (420 eV) and rev-vdW-DF2 (420 eV) relaxed those again wherever they give a value, with no wider search. Each of these has its own lattice constant. HSE06+D3(BJ) (420 eV) gives single points on r²SCAN+rVV10's structures. In the DFT code each final energy had a search for lower electronic states with collinear spins, which doesn't try every magnetic order. There is no spin–orbit, zero-point or thermal term, and no vibrations were calculated. The free atom is in each method's lowest state, which needn't be the real atom's.", "search": "The learned potentials PET-MAD-S v1.6.0 and PET-OMat-S v1.0.0 (with D3) and a third one relaxed 450 random, grown and altered starts, and any that split or came within 4.3 Å of its periodic image was dropped. r²SCAN+rVV10 at 450 eV on a 1×1 k-mesh shifted off Γ began to relax 21 of their low structures, and went on with 8, of which 4 had the full settings. A potential also chose some of the relaxations' steps, but every structure here ends on DFT's own forces (at most 0.06 eV/Å, or 0.08 in the other relaxed methods).", "definitions": "A cluster is heaped if an atom sits on top of others, or stands over 1.2 Å above one and clearly further from the slab, so an upright one counts. Any other is called flat, and can be tilted, puckered or even three-dimensional. Either may be a saddle. One under which a bond of the slab has parted counts apart, as reacted. Reactions, alloying and defects weren't searched for. But for their difference, the energies are of the lower of flat and heaped, and a positive binding is a gain.", "known_errors": "This method missed our own marks against measurements. In r²SCAN+rVV10, dimers' binding on metals had a median error of 47% (0.09 eV; always guessing the measured median gives 34%), too strong in 6 of 14, with the right sign in 10 of 11 changes over 0.1 eV. Lone atoms' binding, nearly all on metals, had a median error of 26% (0.53 eV; always guessing the measured median gives 15%), too strong in 21 of 26, with the right sign in 48 of 62 changes over 0.1 eV. Whether the flat cluster of six is the lower gave the observed wetting in 50 of 59 pairs, and wrongly said 'wets' in 9 and 'does not wet' in 0, while guessing that metals alone are wetted gets 50. No nitride, silica or passivated face was among these. A search of twice the effort from another seed, on 25 random pairs of this sort, ended over 0.1 eV lower for 8 of 129 structures and as much higher for 1 (by at most 1.2 eV, or 11% of that one's binding against free atoms). It found 6 forms that the first hadn't, and missed 3. With a denser mesh (and a metal one layer thicker) or a wider sheet, the binding per atom of 12 clusters of four against free atoms moved by at most 0.09 eV (2%). Heaped less flat moved by at most 0.11 eV (10% of its mean size), but for one case whose new search missed the lowest heap, by 2.0 eV.", "doubts": ["Some of these results are doubtful; see the notes after them."], "energies_eV": {"heaped less flat, for the whole cluster (positive if flat is lower)": {"r²SCAN+rVV10": -0.88, "PBEsol": -0.7, "rev-vdW-DF2": -0.7, "HSE06+D3(BJ)": -0.93}, "binding per atom, against lone adatoms": {"r²SCAN+rVV10": 0.56, "PBEsol": 0.54, "rev-vdW-DF2": 0.55, "HSE06+D3(BJ)": 0.41}, "binding of the last atom, against a lone adatom": {"r²SCAN+rVV10": 1.47, "PBEsol": 1.26, "rev-vdW-DF2": 1.34}, "energy per atom over the bulk metal": {"r²SCAN+rVV10": 1.94, "PBEsol": 1.87, "rev-vdW-DF2": 1.84}, "binding per atom, against free atoms": {"r²SCAN+rVV10": 4.17, "PBEsol": 4.54, "rev-vdW-DF2": 4.06, "HSE06+D3(BJ)": 4.03}, "binding against two clusters, of 2 and 2 atoms": {"r²SCAN+rVV10": 2.3, "PBEsol": 2.19, "rev-vdW-DF2": 2.26, "HSE06+D3(BJ)": 1.7}}, "agreement_on_the_sign": {"heaped less flat, for the whole cluster (positive if flat is lower)": "all 4 methods agree", "binding per atom, against lone adatoms": "all 4 methods agree"}, "structures_in_r²SCAN+rVV10": {"surface_cell_ang": [[14.16, 0.0], [7.08, 12.26]], "flat": {"shape": "planar", "raised_atoms": 0, "distances_between_neighbours_ang": [2.62, 2.63, 2.67, 2.67, 3.01], "each_atom's_nearest_in_the_slab_ang": ["Te 2.63, Te 2.63, Te 2.83", "Te 2.60, Te 2.72", "Te 2.54, Te 2.54, Te 2.63", "Te 2.60, Te 2.72"], "heights_over_the_clean_slab's_highest_atom_but_H_ang": [1.73, 1.91, 1.26, 1.91], "largest_move_of_a_slab_atom_but_H_ang": 0.25, "bader_charge_e": -1.27, "atoms'_Hirshfeld_moments_muB": [0.0, 0.0, 0.0, 0.0], "moment_of_the_cell_muB": 0.0, "highest_filled_and_lowest_empty_level_on_the_mesh_from_the_vacuum_eV": [-4.7, -4.25], "binding_within_the_cluster_lifted_off_and_frozen_eV": 9.91, "binding_of_that_frozen_cluster_to_the_slab_eV": 5.9, "distance_to_its_periodic_image_ang": 10.7, "atoms_from_its_middle_ang": ["Pt 0.00 -2.13 0.02", "Pt 1.50 0.01 0.21", "Pt 0.00 2.11 -0.44", "Pt -1.50 0.01 0.21"], "nearest_slab_atoms_ang": ["Te -1.94 3.26 -1.60", "Te 1.94 3.26 -1.60", "Te 0.00 -0.07 -1.91", "Te 1.76 -3.05 -1.70", "Te -1.76 -3.05 -1.70", "Te 3.51 0.05 -1.63", "Te -3.51 0.05 -1.63", "Mo 0.00 2.21 -3.39"]}, "heaped": {"shape": "three-dimensional", "raised_atoms": 1, "distances_between_neighbours_ang": [2.57, 2.57, 2.57], "each_atom's_nearest_in_the_slab_ang": ["Te 3.71", "Te 2.54, Te 2.54, Te 2.56", "Te 2.54, Te 2.54, Te 2.56", "Te 2.54, Te 2.54, Te 2.56"], "heights_over_the_clean_slab's_highest_atom_but_H_ang": [2.9, 1.31, 1.31, 1.31], "largest_move_of_a_slab_atom_but_H_ang": 0.24, "bader_charge_e": -1.42, "atoms'_Hirshfeld_moments_muB": [0.0, 0.0, 0.0, 0.0], "moment_of_the_cell_muB": 0.0, "highest_filled_and_lowest_empty_level_on_the_mesh_from_the_vacuum_eV": [-4.97, -4.36], "binding_within_the_cluster_lifted_off_and_frozen_eV": 8.42, "binding_of_that_frozen_cluster_to_the_slab_eV": 8.27, "distance_to_its_periodic_image_ang": 10.7, "atoms_from_its_middle_ang": ["Pt 0.00 0.00 1.19", "Pt 1.75 1.01 -0.40", "Pt -1.75 1.01 -0.40", "Pt 0.00 -2.02 -0.40"], "nearest_slab_atoms_ang": ["Te 0.00 2.25 -1.75", "Te 1.95 -1.13 -1.75", "Te -1.95 -1.13 -1.75", "Te 3.71 2.14 -1.59", "Te -3.71 2.14 -1.59", "Te 0.00 -4.29 -1.59", "Mo -1.85 1.07 -3.41", "Mo 1.85 1.07 -3.41", "Mo 0.00 -2.13 -3.41"]}}, "states_in_HSE06+D3(BJ)": {"flat": {"moment_of_the_cell_muB": 0.0, "highest_filled_and_lowest_empty_level_on_the_mesh_from_the_vacuum_eV": [-4.82, -4.0]}, "heaped": {"moment_of_the_cell_muB": 0.0, "highest_filled_and_lowest_empty_level_on_the_mesh_from_the_vacuum_eV": [-5.13, -4.15]}, "clean slab": {"band_edges_from_the_vacuum_on_a_3x3_mesh_through_Gamma_eV": [-5.21, -3.7]}, "D3's_part_of_heaped_less_flat_which_can_jump_with_coordination_eV": 0.0}, "lone_adatom": {"binding_against_the_free_atom_eV": {"r²SCAN+rVV10": 3.61, "PBEsol": 4.0, "rev-vdW-DF2": 3.51, "HSE06+D3(BJ)": 3.62}, "in_r²SCAN+rVV10": {"each_atom's_nearest_in_the_slab_ang": ["Te 2.52, Te 2.52, Te 2.52, Mo 2.83"], "heights_over_the_clean_slab's_highest_atom_but_H_ang": [1.17], "largest_move_of_a_slab_atom_but_H_ang": 0.24, "bader_charge_e": -0.49, "atoms'_Hirshfeld_moments_muB": [0.0], "moment_of_the_cell_muB": 0.0, "highest_filled_and_lowest_empty_level_on_the_mesh_from_the_vacuum_eV": [-5.09, -3.74]}}, "free_atom's_unpaired_electrons": {"r²SCAN+rVV10": 2.0, "PBEsol": 2.0, "rev-vdW-DF2": 2.0, "HSE06+D3(BJ)": 2.0}, "bulk_metal_cohesive_energy_eV": {"r²SCAN+rVV10": 6.11, "PBEsol": 6.41, "rev-vdW-DF2": 5.9}, "clean_slab_in_r²SCAN+rVV10": {"band_edges_from_the_vacuum_on_a_3x3_mesh_through_Gamma_eV": [-5.07, -3.9]}, "other_runs": "Those of the lone adatom, the clean slab and the other references are in this pair's record of two atoms, and each smaller cluster's in its own.", "notes_on_the_results": {"doubts": ["The program questioned the state or energy of the free atom in PBEsol (fractionally_occupied_shell) and the free atom in rev-vdW-DF2 (fractionally_occupied_shell)."]}, "run_times": ["relaxations with a learned potential, and not DFT, 5 runs (52 atoms): 1 to 13 s each on one shared H100.", "search for a cluster's structures on the learned potential PET-MAD-S v1.6.0 (52 atoms): 194 s on 8 vCPUs (AMD EPYC).", "search for a cluster's structures on the learned potential PET-OMat-S v1.0.0 (52 atoms): 188 s on 8 vCPUs (AMD EPYC).", "r²SCAN+rVV10 points of a first look at a cluster, in the DFT code, 12 runs (52 atoms): 136 to 253 s each on 8 vCPUs (AMD EPYC, AMD EPYC 9755).", "r²SCAN+rVV10 points of a first look at a cluster (first steps chosen on PET-MAD-S v1.6.0, corrected to them), in the DFT code, 5 runs (52 atoms): 157 to 283 s each on 8 vCPUs (AMD EPYC, AMD EPYC 9755, Intel Xeon).", "r²SCAN+rVV10 points of a first look at a cluster (first steps chosen on PET-OMat-S v1.0.0, corrected to them), in the DFT code, 4 runs (52 atoms): 146 to 369 s each on 8 vCPUs (AMD EPYC, AMD EPYC 9755, Intel Xeon).", "r²SCAN+rVV10 points that relax a cluster (first steps chosen on PET-MAD-S v1.6.0, corrected to them), in the DFT code, 3 runs (52 atoms): 106 to 127 s each on 8 vCPUs (AMD EPYC, Intel Xeon).", "r²SCAN+rVV10 points that relax a cluster, in the DFT code, 3 runs (52 atoms): 27 to 75 s each on 8 vCPUs (AMD EPYC, Intel Xeon).", "r²SCAN+rVV10 points that relax a cluster (first steps chosen on PET-OMat-S v1.0.0, corrected to them), in the DFT code, 2 runs (52 atoms): 198 to 251 s each on 8 vCPUs (Intel Xeon).", "r²SCAN+rVV10 points that relax a cluster, with the search for lower states, in the DFT code, 2 runs (52 atoms): 490 to 998 s each on 16 vCPUs (AMD EPYC, Intel Xeon).", "r²SCAN+rVV10 points that relax a cluster, with the search for lower states (first steps chosen on PET-MAD-S v1.6.0, corrected to them), in the DFT code, 2 runs (52 atoms): 519 to 763 s each on 16 vCPUs (AMD EPYC).", "PBEsol points that relax a cluster, with the search for lower states (first steps chosen on PET-MAD-S v1.6.0, corrected to them), in the DFT code (52 atoms): 334 s on 16 vCPUs (Intel Xeon).", "rev-vdW-DF2 points that relax a cluster, with the search for lower states (first steps chosen on PET-MAD-S v1.6.0, corrected to them), in the DFT code (52 atoms): 606 s on 16 vCPUs (Intel Xeon).", "HSE06+D3(BJ) single point of a cluster on its slab, with the search for lower states, in the DFT code, 2 runs (52 atoms): 1,067 to 2,422 s each on 32 vCPUs (AMD EPYC).", "r²SCAN+rVV10 single points of a cluster lifted off its slab, with the search for lower states, in the DFT code, 2 runs (4 atoms): 517 to 745 s each on 8 vCPUs (Intel Xeon).", "PBEsol points that relax a cluster, with the search for lower states, in the DFT code (52 atoms): 538 s on 16 vCPUs (Intel Xeon).", "rev-vdW-DF2 points that relax a cluster, with the search for lower states, in the DFT code (52 atoms): 267 s on 16 vCPUs (AMD EPYC)."]}